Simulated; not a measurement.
{"formula": "Lu6CoBr10", "space_group": "P-1", "property": "Bader charges", "method": {"name": "r²SCAN+rVV10, with Bader's analysis of the density", "program": "our DFT code", "known_error": "In our tests on over 100 crystals, our DFT code's and VASP's mean charges of an element differed by 0.01 e in the median, and by about 0.3 e at most, in perchlorates, where our DFT code's match a calculation with all the electrons."}, "notes": ["Sites are numbered by element in the order of the structure's list, and are given only where an element's atoms differ by 0.05 e or more.", "A Bader charge is not an oxidation state: in a salt it's usually smaller, and in an alloy it also counts how the atoms share the space.", "Our own script averages the atoms' charges, and gives any maximum of the density on a bond between two like atoms of a non-metal or metalloid to those atoms.", "The remaining notes are on the crystal's structure and ground state.", "r²SCAN+rVV10 can choose the wrong magnetic order, or give one to a crystal that really has none."], "caution": "The crystal's structure or ground state is in some doubt; see the notes after the results.", "values": {"mean_charges_e": {"Lu": 1.7, "Co": -2.81, "Br": -0.74}, "charges_of_unlike_sites_e": {"Lu1": 1.67, "Lu2": 1.71, "Lu3": 1.73, "Br1": -0.75, "Br2": -0.73, "Br3": -0.75, "Br4": -0.7, "Br5": -0.78}, "mean_basin_volumes_Å3": {"Lu": 15.5, "Co": 28.1, "Br": 36.1}}, "structure": {"cell": {"a": 7.051, "b": 8.714, "c": 8.835, "alpha": 108.14, "beta": 97.22, "gamma": 105.37}, "sites": [["Lu", "2i", 0.0288, 0.7136, 0.9145], ["Lu", "2i", 0.1183, 0.0433, 0.7531], ["Lu", "2i", 0.3596, 0.1336, 0.1749], ["Co", "1a", 0, 0, 0], ["Br", "2i", 0.0878, 0.3755, 0.8202], ["Br", "2i", 0.2104, 0.7347, 0.6465], ["Br", "2i", 0.2646, 0.0912, 0.4681], ["Br", "2i", 0.3571, 0.462, 0.2779], ["Br", "2i", 0.4498, 0.8133, 0.0905]], "relaxed_in": "r²SCAN+rVV10", "starting_structure": "a guess, made by putting other elements into another crystal's structure, and relaxing or resizing it with learned potentials"}, "ground_state": {"method": "r²SCAN+rVV10", "program": "our DFT code", "energy_above_hull_meV_per_atom": 7, "magnetic_order": "ferromagnetic", "kind_of_order_is_decided_in_this_method": false}, "notes_on_the_results": {"notes": ["The remaining notes are on the crystal's structure and ground state.", "The magnetic order is undecided, since the lowest states are too close to rank with confidence.", "The gap depends on the order: in r²SCAN+rVV10 and on the same k-points, another state, with opposed spins and no net moment, has a gap that is 0.12 eV wider.", "In r²SCAN+rVV10, a gap as narrow as this crystal's is often half the real one, or less."]}, "run_times": {"this_property": ["Our DFT code, r²SCAN+rVV10 single point with Bader charges (17 atoms, 96 k-points, spin-polarised): 3.2 min on 16 vCPUs (Intel Xeon)."]}}